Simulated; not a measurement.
{"formula": "Cu2SnO3", "space_group": "Imm2", "property": "Bader charges", "method": {"name": "r²SCAN, with Bader's analysis of the density", "program": "our DFT code", "known_error": "In our tests on over 100 crystals, our DFT code's and VASP's mean charges of an element differed by 0.01 e in the median, and by about 0.3 e at most, in perchlorates, where our DFT code's match a calculation with all the electrons."}, "notes": ["A Bader charge is not an oxidation state: in a salt it's usually smaller, and in an alloy it also counts how the atoms share the space.", "Our own script averages the atoms' charges, and gives any maximum of the density on a bond between two like atoms of a non-metal or metalloid to those atoms.", "Electrons between the atoms, as in an electride, count as an atom's unless the density has a maximum there.", "The values leave out spin–orbit coupling.", "The remaining notes are on the crystal's structure and ground state.", "r²SCAN puts Cu's and Ag's filled d levels too high, so such a compound's gap is typically 0.8 to 1.5 eV too narrow, and can close."], "caution": "The crystal's structure or ground state is in some doubt; see the notes after the results.", "structure": {"cell": {"a": 3.398, "b": 11.093, "c": 4.128}, "sites": [["Cu", "4d", 0, 0.2908, 0], ["Sn", "2a", 0, 0, 0.0141], ["O", "2b", 0, 0.5, 0.2587], ["O", "4d", 0, 0.1489, 0.2837]], "relaxed_in": "r²SCAN", "starting_structure": "a guess, made by putting other elements into a known structure and scaling its cell"}, "values": {"mean_charges_e": {"Cu": 0.71, "Sn": 2.27, "O": -1.23}, "mean_basin_volumes_Å3": {"Cu": 12.7, "Sn": 13.6, "O": 13.0}}, "ground_state": {"method": "r²SCAN", "program": "our DFT code", "energy_above_hull_meV_per_atom": 345, "magnetic_order": "none"}, "notes_on_the_results": {"notes": ["The remaining notes are on the crystal's structure and ground state.", "The crystal's relaxation moved far from the starting structure.", "Another structure of this formula, one built by analogy in space group P6_322, lies 225 meV per atom below the crystal."]}, "run_times": {"this_property": ["Our DFT code, r²SCAN single point with Bader charges (6 atoms, 1,125 k-points): 21 s on 4 vCPUs (AMD EPYC)."]}}